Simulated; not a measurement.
{"material": "Pnma Ca₃SiO(100) on F-43m BeS(110)", "family": "junctions of semiconductors and insulators", "design": {"substrate": "BeS", "film": "Ca3SiO", "fit": 1}, "method": "One abrupt interface between two stoichiometric slabs in vacuum, at 0 K, with the film strained to the substrate. Indices are on the axes of each space group's standard setting. Each crystal was relaxed beforehand in r²SCAN+rVV10 in VASP. The learned potential PET-MAD ranked its faces and endings, and with D3 chose the arrangement, and but for magnetic metals and some other magnets set the film's thinning and inner displacements and each slab's far face, which DFT holds as they are. r²SCAN+rVV10 in our DFT code (PAW, 480 eV, dipole correction) relaxed up to 6 Å on each side of the interface, and the same atoms of each slab alone, for up to three pairs of endings. The values are those of the pair with the highest work of separation less the cost of its two cuts, which is the potential's less what the bare slabs gain in DFT. Band edges are those of the unstrained bulk crystals in HSE06, plus any spin–orbit shift from r²SCAN in VASP, lined up by the atoms' potentials in each slab's middle, and followed to the interface along any field there.", "check_against_measurements": {"summary": "The valence offsets were compared with published measurements on 103 pairs, whatever face was measured, and the conduction offsets on 40, many of them derived from measured gaps. They were 0.91 and 0.93 eV off (root mean square). Half of the valence offsets were within 0.38 eV, but 19 missed by over 1 eV, and the worst by 3.9 eV. Sorted afterwards, those with a face that is said to be made neutral by a partly filled plane, or with a warning of a field, did no better than predicting no change, and those with a gap of over 6 eV were about 1.2 eV off. The work and the dipole are unchecked. About a fifth of the library was added after this comparison: most of its magnets, ordered alloys and semimetals, every crystal of over 24 atoms, and those with Pr, Nd or a noble gas.", "properties": {"valence offset": {"bar": "missed, with a mean error in a change of 0.92 eV, against a bar of 0.35 and 1.76 for predicting no change", "least_change_taken_as_resolved": "0.95 eV"}, "conduction offset": {"bar": "missed, with a mean error in a change of 0.70 eV, against a bar of 0.35 and 1.42 for predicting no change", "least_change_taken_as_resolved": "0.95 eV"}}}, "known_limit": "Our DFT code often warns that a k-mesh, which is shifted off Γ, lacks the crystal's symmetry. For 107 bulk crystals with that warning, the HSE06 gaps were within 0.1 eV of VASP's. Its effect on the slabs is untested.", "warnings": ["Nothing tests how far the two crystals would react in time, or whether this interface could be grown. Other faces, endings or oxygen contents can give very different values."], "caution": "Some of these results are doubtful; see the notes after them.", "substrate": {"formula": "BeS", "space_group": "F-43m", "lattice_lengths_A": [4.865, 4.865, 4.865], "face": "(110)", "cells_in_the_ending": 1, "outer_planes_before_relaxing": "BeS, BeS at 1.7 Å", "on_the_relaxed_bare_face": "each element's outermost atom lies at a depth of 0.0 Å for S and 0.5 Å for Be", "hse06_gap_eV": 4.08, "r2scan_rvv10_gap_without_spin_orbit_coupling_eV": 3.53, "spin_orbit_coupling_included": false, "bare_ionisation_energy_eV": 7.18, "bare_electron_affinity_eV": 3.1}, "film": {"formula": "Ca3SiO", "space_group": "Pnma", "lattice_lengths_A": [6.632, 9.374, 6.652], "face": "(100)", "cells_in_the_ending": 1, "outer_planes_before_relaxing": "Ca₂, Ca₂Si₂O₂ at 1.6 Å (the cut goes through a plane of Ca₄, and leaves it partly filled, with Ca₂)", "on_the_relaxed_bare_face": "each element's outermost atom lies at a depth of 0.0 Å for Ca, 1.2 Å for O and 1.3 Å for Si", "note": "The lattice lengths are the unstrained crystal's, and the bare levels the strained film's.", "hse06_gap_eV": 0.55, "r2scan_rvv10_gap_without_spin_orbit_coupling_eV": 0.27, "spin_orbit_coupling_included": false, "bare_ionisation_energy_eV": 2.2, "bare_electron_affinity_eV": 1.65}, "fit": "1 cell of Ca₃SiO(100) on 4 of BeS(110), with [001] along [1-10], in 66.9 Å² and 158 atoms; the film is strained by +3.8% and +3.4% in the plane and −1.3% along its normal", "values": {"valence_offset_eV": 3.54, "conduction_offset_eV": 0.01, "work_of_separation_J_per_m2": 0.56, "shortest_distance_across_A": 2.78, "interface_dipole_eV": -1.44, "alignment": "between types I and II, as the two conduction edges are nearly level"}, "standard_errors": {}, "definitions": {"valence_offset_eV": "The film's valence edge less the substrate's.", "conduction_offset_eV": "The film's conduction edge less the substrate's.", "work_of_separation_J_per_m2": "The energy to part the interface into two relaxed slabs, with the film still strained.", "shortest_distance_across_A": "The shortest distance between an atom of the substrate and one of the film.", "interface_dipole_eV": "How far joining raises the film's levels against the substrate's, from where a common vacuum level puts them."}, "search": ["the learned potential PET-MAD, with D3's dispersion, relaxed 32 placings of 3 pairs of endings, and has a work of separation of 0.83 J/m² for this one", "BeS ends, before relaxing and in one cell of its face, in BeS, BeS at 1.7 Å", "Ca₃SiO ends, before relaxing and in one cell of its face, in Ca₂, Ca₂Si₂O₂ at 1.6 Å (the cut goes through a plane of Ca₄, and leaves it partly filled, with Ca₂)"], "other_endings": ["in the same DFT with Ca₃SiO ending in Ca₂, Ca₂Si₂O₂ at 1.7 Å (the cut goes through a plane of Ca₄, and leaves it partly filled, with Ca₂), which ranks 0.04 J/m² behind: valence offset +3.57 eV, conduction offset +0.05 eV, dipole −1.38 eV and work of separation 0.56 J/m², with a bare ionisation energy of 2.22 eV for Ca₃SiO and Ca–S nearest across (its joined cell's furthest atom, of Ca, moved 0.73 Å)", "in the same DFT with Ca₃SiO ending in Ca₂, Ca₂Si₂O₂ at 1.7 Å (the cut goes through a plane of Ca₄, and leaves it partly filled, with Ca₂), which ranks 0.07 J/m² behind: valence offset +3.59 eV, conduction offset +0.07 eV, dipole −1.42 eV and work of separation 0.53 J/m², with a bare ionisation energy of 2.17 eV for Ca₃SiO and Ca–S nearest across (its joined cell's furthest atom, of Ca, moved 0.74 Å)"], "bonding": "shortest distance across 2.78 Å (Ca–S, the film's atom first); contacts within 1.17 times their covalent radii and 0.7 Å of both atoms' shortest: Ca–S 6.0 per nm² at 2.78–2.89 Å, Ca–Be 3.0 per nm² at 2.98–2.99 Å", "structure": {"cell_A": [[6.88, 0.0, 0.0], [0.0, 9.729, 0.0], [0.0, 0.0, 56.0]], "symbols": "Be S Be S Be S Be S Be S Be S Be S Be S Be S Be S Be S Be S Be S Be S Be S Be S Be S Be S Be S Be S Be S Be S Be S Be S Be S Be S Be S Be S Be S Be S Be S Be S Be S Be S Be S Be S Be S Be S Be S Be S Be S Be S Be S Be S Ca Ca Si Ca O O Ca Si Ca Ca Ca Ca Si Ca O O Ca Si Ca Ca Ca Ca Si Ca O O Ca Si Ca Ca Ca Ca Si Ca O O Ca Si Ca Ca Ca Ca Si Ca O O Ca Si Ca Ca Ca Ca Si Ca O O Ca Si Ca Ca Ca Ca Si Ca O O Ca Si Ca Ca", "substrate_atoms": 88, "positions_from_the_learned_potential_A": [[6.88, 9.39, 7.74], [1.72, 3.59, 7.25], [1.72, 2.43, 9.0], [0.0, 1.22, 9.06], [0.0, 9.73, 10.79], [1.72, 3.64, 10.76], [1.72, 2.43, 12.48], [0.0, 1.22, 12.48], [0.0, 0.0, 14.2], [1.72, 3.65, 14.2], [1.72, 2.43, 15.92], [0.0, 1.22, 15.92], [0.0, 0.0, 17.64], [1.72, 3.65, 17.64], [1.72, 2.43, 19.36], [0.0, 1.22, 19.36], [6.88, 0.0, 21.02], [1.72, 3.66, 21.09], [1.71, 2.46, 22.78], [6.88, 1.24, 22.8], [0.02, 9.44, 24.12], [1.72, 3.58, 24.57], [6.88, 4.53, 7.74], [1.72, 8.45, 7.25], [1.72, 7.3, 9.0], [0.0, 6.08, 9.06], [0.0, 4.86, 10.79], [1.72, 8.51, 10.76], [1.72, 7.3, 12.48], [0.0, 6.08, 12.48], [0.0, 4.86, 14.2], [1.72, 8.51, 14.2], [1.72, 7.3, 15.92], [0.0, 6.08, 15.92], [0.0, 4.86, 17.64], [1.72, 8.51, 17.64], [1.72, 7.3, 19.36], [0.0, 6.08, 19.36], [6.87, 4.87, 21.03], [1.72, 8.52, 21.09], [1.71, 7.32, 22.79], [6.88, 6.1, 22.82], [0.02, 4.57, 24.13], [1.72, 8.46, 24.57], [3.44, 9.39, 7.74], [5.16, 3.59, 7.25], [5.16, 2.43, 9.0], [3.44, 1.22, 9.06], [3.44, 9.73, 10.79], [5.16, 3.64, 10.76], [5.16, 2.43, 12.48], [3.44, 1.22, 12.48], [3.44, 0.0, 14.2], [5.16, 3.65, 14.2], [5.16, 2.43, 15.92], [3.44, 1.22, 15.92], [3.44, 0.0, 17.64], [5.16, 3.65, 17.64], [5.16, 2.43, 19.36], [3.44, 1.22, 19.36], [3.44, 0.0, 21.02], [5.16, 3.66, 21.11], [5.17, 2.46, 22.81], [3.44, 1.26, 22.79], [3.4, 9.45, 24.07], [5.15, 3.66, 24.61], [3.44, 4.53, 7.74], [5.16, 8.45, 7.25], [5.16, 7.3, 9.0], [3.44, 6.08, 9.06], [3.44, 4.86, 10.79], [5.16, 8.51, 10.76], [5.16, 7.3, 12.48], [3.44, 6.08, 12.48], [3.44, 4.86, 14.2], [5.16, 8.51, 14.2], [5.16, 7.3, 15.92], [3.44, 6.08, 15.92], [3.44, 4.86, 17.64], [5.16, 8.51, 17.64], [5.16, 7.3, 19.36], [3.44, 6.08, 19.36], [3.44, 4.87, 21.02], [5.16, 8.52, 21.11], [5.17, 7.32, 22.82], [3.44, 6.12, 22.8], [3.41, 4.58, 24.1], [5.15, 8.55, 24.62], [0.76, 7.29, 48.75], [0.76, 2.5, 48.75], [1.87, 0.03, 47.43], [5.35, 4.89, 47.48], [5.71, 2.49, 47.5], [5.71, 7.29, 47.5], [5.67, 0.03, 47.37], [1.93, 4.89, 47.37], [3.59, 7.45, 46.24], [3.6, 2.33, 46.23], [0.19, 7.15, 45.67], [0.2, 2.63, 45.67], [5.52, 0.03, 44.27], [2.41, 4.89, 44.26], [2.1, 2.46, 44.27], [2.1, 7.32, 44.27], [1.9, 0.03, 44.28], [5.51, 4.89, 44.21], [3.89, 7.52, 42.71], [3.89, 2.26, 42.71], [0.45, 7.12, 42.61], [0.45, 2.66, 42.61], [2.12, 0.02, 41.04], [5.28, 4.89, 41.03], [5.56, 2.46, 41.02], [5.56, 7.32, 41.02], [5.83, 0.03, 41.03], [2.12, 4.89, 41.01], [3.78, 7.53, 39.44], [3.79, 2.26, 39.44], [0.34, 7.12, 39.34], [0.35, 2.66, 39.34], [5.56, 0.03, 37.77], [2.39, 4.89, 37.75], [2.12, 2.46, 37.75], [2.12, 7.32, 37.75], [1.84, 0.03, 37.75], [5.56, 4.89, 37.73], [3.89, 7.52, 36.17], [3.89, 2.26, 36.16], [0.45, 7.12, 36.06], [0.45, 2.66, 36.06], [2.12, 0.02, 34.49], [5.28, 4.89, 34.48], [5.56, 2.46, 34.48], [5.56, 7.32, 34.48], [5.83, 0.03, 34.48], [2.12, 4.89, 34.46], [3.78, 7.53, 32.89], [3.79, 2.26, 32.89], [0.34, 7.12, 32.79], [0.35, 2.66, 32.79], [5.6, 0.02, 31.34], [2.33, 4.89, 31.2], [2.13, 2.46, 31.26], [2.13, 7.33, 31.26], [1.84, 0.03, 31.22], [5.59, 4.88, 31.28], [4.06, 7.48, 29.81], [4.06, 2.27, 29.81], [0.66, 7.21, 29.23], [0.67, 2.55, 29.22], [2.33, 0.05, 28.16], [5.48, 4.89, 28.09], [5.45, 2.39, 28.03], [5.45, 7.32, 28.04], [5.76, 0.01, 27.94], [2.39, 4.92, 28.13], [3.48, 7.37, 26.72], [3.48, 2.46, 26.71]], "relaxed_positions_A": [[6.88, 9.39, 7.74], [1.72, 3.59, 7.25], [1.72, 2.43, 9.0], [0.0, 1.22, 9.06], [0.0, 9.73, 10.79], [1.72, 3.64, 10.76], [1.72, 2.43, 12.48], [0.0, 1.22, 12.48], [0.0, 0.0, 14.2], [1.72, 3.65, 14.2], [1.72, 2.43, 15.92], [0.0, 1.22, 15.92], [0.0, 0.0, 17.64], [1.72, 3.65, 17.64], [1.72, 2.43, 19.36], [0.0, 1.22, 19.36], [6.87, -0.01, 21.06], [1.72, 3.65, 21.06], [1.74, 2.43, 22.76], [6.87, 1.24, 22.77], [0.05, 9.48, 24.14], [1.7, 3.53, 24.49], [6.88, 4.53, 7.74], [1.72, 8.45, 7.25], [1.72, 7.3, 9.0], [0.0, 6.08, 9.06], [0.0, 4.86, 10.79], [1.72, 8.51, 10.76], [1.72, 7.3, 12.48], [0.0, 6.08, 12.48], [0.0, 4.86, 14.2], [1.72, 8.51, 14.2], [1.72, 7.3, 15.92], [0.0, 6.08, 15.92], [0.0, 4.86, 17.64], [1.72, 8.51, 17.64], [1.72, 7.3, 19.36], [0.0, 6.08, 19.36], [6.87, 4.86, 21.06], [1.72, 8.52, 21.06], [1.74, 7.29, 22.77], [6.87, 6.09, 22.79], [0.05, 4.61, 24.18], [1.69, 8.41, 24.48], [3.44, 9.39, 7.74], [5.16, 3.59, 7.25], [5.16, 2.43, 9.0], [3.44, 1.22, 9.06], [3.44, 9.73, 10.79], [5.16, 3.64, 10.76], [5.16, 2.43, 12.48], [3.44, 1.22, 12.48], [3.44, 0.0, 14.2], [5.16, 3.65, 14.2], [5.16, 2.43, 15.92], [3.44, 1.22, 15.92], [3.44, 0.0, 17.64], [5.16, 3.65, 17.64], [5.16, 2.43, 19.36], [3.44, 1.22, 19.36], [3.44, 0.0, 21.09], [5.15, 3.64, 21.08], [5.14, 2.46, 22.84], [3.43, 1.22, 22.85], [3.33, 9.66, 24.51], [5.16, 3.71, 24.56], [3.44, 4.53, 7.74], [5.16, 8.45, 7.25], [5.16, 7.3, 9.0], [3.44, 6.08, 9.06], [3.44, 4.86, 10.79], [5.16, 8.51, 10.76], [5.16, 7.3, 12.48], [3.44, 6.08, 12.48], [3.44, 4.86, 14.2], [5.16, 8.51, 14.2], [5.16, 7.3, 15.92], [3.44, 6.08, 15.92], [3.44, 4.86, 17.64], [5.16, 8.51, 17.64], [5.16, 7.3, 19.36], [3.44, 6.08, 19.36], [3.44, 4.87, 21.1], [5.15, 8.5, 21.09], [5.14, 7.31, 22.84], [3.43, 6.08, 22.87], [3.32, 4.8, 24.57], [5.16, 8.59, 24.55], [0.89, 7.35, 48.43], [0.89, 2.56, 48.43], [2.0, 0.1, 47.12], [5.48, 4.95, 47.16], [5.84, 2.55, 47.19], [5.84, 7.36, 47.19], [5.8, 0.09, 47.05], [2.07, 4.96, 47.06], [3.73, 7.52, 45.92], [3.73, 2.39, 45.92], [0.32, 7.21, 45.35], [0.33, 2.7, 45.36], [5.65, 0.09, 43.95], [2.54, 4.96, 43.95], [2.24, 2.52, 43.95], [2.24, 7.38, 43.95], [2.03, 0.09, 43.97], [5.64, 4.95, 43.9], [4.02, 7.59, 42.4], [4.02, 2.32, 42.39], [0.58, 7.18, 42.29], [0.58, 2.72, 42.3], [2.25, 0.09, 40.72], [5.41, 4.95, 40.71], [5.69, 2.52, 40.71], [5.69, 7.39, 40.71], [5.97, 0.09, 40.71], [2.25, 4.95, 40.69], [3.91, 7.59, 39.12], [3.92, 2.32, 39.12], [0.47, 7.19, 39.02], [0.48, 2.72, 39.02], [5.69, 0.09, 37.45], [2.53, 4.95, 37.44], [2.25, 2.52, 37.44], [2.25, 7.39, 37.44], [1.97, 0.09, 37.43], [5.69, 4.95, 37.42], [4.02, 7.59, 35.85], [4.02, 2.32, 35.85], [0.58, 7.18, 35.75], [0.58, 2.72, 35.75], [2.25, 0.09, 34.18], [5.41, 4.95, 34.16], [5.69, 2.52, 34.16], [5.69, 7.39, 34.16], [5.97, 0.09, 34.16], [2.25, 4.95, 34.14], [3.91, 7.59, 32.58], [3.92, 2.32, 32.57], [0.47, 7.19, 32.47], [0.48, 2.72, 32.47], [5.76, 0.07, 30.94], [2.42, 4.95, 30.89], [2.26, 2.52, 30.91], [2.25, 7.39, 30.91], [2.01, 0.09, 30.92], [5.74, 4.94, 30.88], [4.18, 7.46, 29.51], [4.18, 2.39, 29.51], [0.68, 7.3, 28.94], [0.69, 2.57, 28.93], [2.43, 0.13, 27.74], [5.59, 4.93, 27.67], [5.52, 2.46, 27.74], [5.52, 7.36, 27.74], [5.74, 0.06, 27.62], [2.44, 4.99, 27.68], [3.52, 7.41, 26.46], [3.53, 2.49, 26.46]], "largest_force_eV_per_A": 0.057}, "notes_on_the_results": {"warnings": ["In the slab of Ca₃SiO, the elements' potentials have shifted from the bulk's by amounts that differ by 0.25 eV, and their mean places its edges.", "Ca₃SiO's bare levels, and so the dipole, are those of its partly filled plane, and may be far from a real surface's. So may the line-up, where the crystals hardly bond."]}, "run_times": ["structure search with the learned potential PET-MAD and D3 (158 atoms): 320 s on 16 vCPUs (AMD EPYC).", "r²SCAN+rVV10 potentials and edges of a bulk crystal in our DFT code, 2 runs (2 to 20 atoms): 4 to 6 s each on 16 vCPUs (AMD EPYC).", "HSE06 band edges of a bulk crystal in our DFT code (2 atoms): 6 s on 16 vCPUs (AMD EPYC).", "HSE06 band edges of a bulk crystal in our DFT code (20 atoms): 9 s on 60 vCPUs (AMD EPYC).", "r²SCAN+rVV10 relaxation of a slab in our DFT code, 7 runs (70 to 158 atoms): 29 to 574 s each on 16 vCPUs (AMD EPYC).", "r²SCAN+rVV10 single point of a slab in our DFT code, 7 runs (70 to 158 atoms): 25 to 147 s each on 16 vCPUs (AMD EPYC)."]}